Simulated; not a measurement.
{"material": "P2₁/c LaTaO₄(100) on R3c BiFeO₃(11-20)", "family": "junctions of semiconductors and insulators", "design": {"substrate": "BiFeO3", "film": "LaTaO4", "fit": 1}, "method": "One abrupt interface between two stoichiometric slabs in vacuum, at 0 K, with the film strained to the substrate. Indices are on the axes of each space group's standard setting. Each crystal was relaxed beforehand in r²SCAN+rVV10 in VASP. The learned potential PET-MAD ranked its faces and endings, and with D3 chose the arrangement, and but for magnetic metals and some other magnets set the film's thinning and inner displacements and each slab's far face, which DFT holds as they are. r²SCAN+rVV10 in our DFT code (PAW, 480 eV, dipole correction) relaxed up to 6 Å on each side of the interface, and the same atoms of each slab alone, for up to three pairs of endings. The values are those of the pair with the highest work of separation less the cost of its two cuts, which is the potential's less what the bare slabs gain in DFT. Band edges are those of the unstrained bulk crystals in HSE06, plus any spin–orbit shift from r²SCAN in VASP, lined up by the atoms' potentials in each slab's middle, and followed to the interface along any field there.", "check_against_measurements": {"summary": "The valence offsets were compared with published measurements on 103 pairs, whatever face was measured, and the conduction offsets on 40, many of them derived from measured gaps. They were 0.91 and 0.93 eV off (root mean square). Half of the valence offsets were within 0.38 eV, but 19 missed by over 1 eV, and the worst by 3.9 eV. Sorted afterwards, those with a face that is said to be made neutral by a partly filled plane, or with a warning of a field, did no better than predicting no change, and those with a gap of over 6 eV were about 1.2 eV off. The work and the dipole are unchecked. About a fifth of the library was added after this comparison: most of its magnets, ordered alloys and semimetals, every crystal of over 24 atoms, and those with Pr, Nd or a noble gas.", "properties": {"valence offset": {"bar": "missed, with a mean error in a change of 0.92 eV, against a bar of 0.35 and 1.76 for predicting no change", "least_change_taken_as_resolved": "0.95 eV"}, "conduction offset": {"bar": "missed, with a mean error in a change of 0.70 eV, against a bar of 0.35 and 1.42 for predicting no change", "least_change_taken_as_resolved": "0.95 eV"}}}, "known_limit": "Our DFT code often warns that a k-mesh, which is shifted off Γ, lacks the crystal's symmetry. For 107 bulk crystals with that warning, the HSE06 gaps were within 0.1 eV of VASP's. Its effect on the slabs is untested.", "warnings": ["HSE06 can miss a magnet's gap by over 1 eV. It makes those of iron(III)'s and chromium(III)'s oxides too wide, and those of manganese(II)'s compounds too narrow.", "Nothing tests how far the two crystals would react in time, or whether this interface could be grown. Other faces, endings or oxygen contents can give very different values."], "caution": "Some of these results are doubtful; see the notes after them.", "substrate": {"formula": "BiFeO3", "space_group": "R3c", "lattice_lengths_A": [5.558, 5.558, 13.717], "face": "(11-20)", "cells_in_the_ending": 1, "outer_planes_before_relaxing": "O₂, O at 0.9 Å, Bi₂Fe₂ at 1.3 Å, O at 1.7 Å (the cut goes through a plane of O₃, and leaves it partly filled, with O₂)", "on_the_relaxed_bare_face": "each element's outermost atom lies at a depth of 0.0 Å for O, 0.7 Å for Bi and 1.3 Å for Fe", "space_group_note": "The group is that without the spins. The cell was relaxed in a magnetic order of lower symmetry.", "hse06_gap_eV": 3.38, "r2scan_rvv10_gap_without_spin_orbit_coupling_eV": 1.89, "spin_orbit_coupling_included": false, "bare_ionisation_energy_eV": 6.34, "bare_electron_affinity_eV": 2.96}, "film": {"formula": "LaTaO4", "space_group": "P2_1/c", "lattice_lengths_A": [7.617, 5.561, 7.799], "face": "(100)", "cells_in_the_ending": 1, "outer_planes_before_relaxing": "La₂O₂, O₂ at 0.3 Å, Ta₂O₂ at 1.6 Å, O₂ at 2.5 Å", "on_the_relaxed_bare_face": "each element's outermost atom lies at a depth of 0.0 Å for O, 0.6 Å for La and 1.4 Å for Ta", "note": "The lattice lengths are the unstrained crystal's, and the bare levels the strained film's.", "hse06_gap_eV": 5.0, "r2scan_rvv10_gap_without_spin_orbit_coupling_eV": 3.98, "spin_orbit_coupling_included": true, "bare_ionisation_energy_eV": 7.25, "bare_electron_affinity_eV": 2.25}, "fit": "1 cell of LaTaO₄(100) on 1 of BiFeO₃(11-20), with [010] along [1-10-1], in 44.0 Å² and 142 atoms; the film is strained by +1.2% and +0.3% in the plane and −0.5% along its normal", "values": {"valence_offset_eV": -1.43, "conduction_offset_eV": 0.18, "work_of_separation_J_per_m2": 1.47, "shortest_distance_across_A": 2.24, "interface_dipole_eV": -0.52, "alignment": "straddling (type I), with the lower conduction edge in BiFeO₃ and the higher valence edge in BiFeO₃"}, "standard_errors": {}, "definitions": {"valence_offset_eV": "The film's valence edge less the substrate's.", "conduction_offset_eV": "The film's conduction edge less the substrate's.", "work_of_separation_J_per_m2": "The energy to part the interface into two relaxed slabs, with the film still strained.", "shortest_distance_across_A": "The shortest distance between an atom of the substrate and one of the film.", "interface_dipole_eV": "How far joining raises the film's levels against the substrate's, from where a common vacuum level puts them."}, "search": ["the learned potential PET-MAD, with D3's dispersion, relaxed 48 placings of 3 pairs of endings, and has a work of separation of 1.44 J/m² for this one", "BiFeO₃ ends, before relaxing and in one cell of its face, in O₂, O at 0.9 Å, Bi₂Fe₂ at 1.3 Å, O at 1.7 Å (the cut goes through a plane of O₃, and leaves it partly filled, with O₂)", "LaTaO₄ ends, before relaxing and in one cell of its face, in La₂O₂, O₂ at 0.3 Å, Ta₂O₂ at 1.6 Å, O₂ at 2.5 Å", "the potential has no spin, and was given Ga in place of Fe"], "other_endings": ["in the same DFT with BiFeO₃ ending in O, O at 0.4 Å, O at 1.3 Å, Bi₂Fe₂ at 1.7 Å (the cut goes through a plane of O₂, and leaves it partly filled, with O), which ranks 0.21 J/m² behind: valence offset −1.09 eV, conduction offset +0.53 eV, dipole −1.10 eV and work of separation 1.35 J/m², with a bare ionisation energy of 7.26 eV for BiFeO₃ and O–Bi nearest across (its joined cell's furthest atom, of O, moved 0.81 Å)", "in the same DFT with BiFeO₃ ending in O, O at 0.4 Å, O at 1.1 Å, Bi₂Fe₂ at 1.5 Å (the cut goes through a plane of O₃, and leaves it partly filled, with O), which ranks 0.37 J/m² behind: valence offset −0.97 eV, conduction offset +0.65 eV, dipole −1.04 eV and work of separation 1.22 J/m², with a bare ionisation energy of 7.32 eV for BiFeO₃ and O–Bi nearest across (its joined cell's furthest atom, of Bi, moved 0.90 Å)"], "bonding": "shortest distance across 2.24 Å (O–Bi, the film's atom first); contacts within 1.17 times their covalent radii and 0.7 Å of both atoms' shortest: O–Bi 4.5 per nm² at 2.24–2.36 Å, La–O 6.8 per nm² at 2.34–2.47 Å", "magnetism": ["bulk BiFeO₃ is antiferromagnetic, with 4.0 µB on Fe, which came lowest from 6 collinear starts in VASP's r²SCAN before it was relaxed, by 89 meV for each magnetic atom; longer and non-collinear orders weren't tried, and the real crystal's may differ", "in our DFT code's spheres, which differ from VASP's, its magnetic atoms nearest the interface have 3.5 to 3.6 µB on Fe, against 3.5 to 3.6 µB on Fe at the bare face; inside the slab they have 3.7 to 3.8 µB on Fe", "BiFeO₃'s cells are counted as magnetic ones, and its slab's moments needn't cancel", "BiFeO₃'s edges leave out spin–orbit coupling", "with spins started as in the bulk, the joined cell has 0.0 µB, and its parts 0.0"], "moments_of_the_structures_atoms_bohr_magnetons": [-0.19, 0.23, -0.17, -0.0, -0.0, 3.45, -3.48, 0.03, 0.17, 0.08, 0.02, -0.05, -0.08, -0.0, 0.0, 3.66, -3.72, 0.06, 0.07, 0.04, -0.07, -0.06, -0.06, -0.0, -0.0, 3.74, -3.74, 0.06, 0.06, 0.06, -0.06, -0.06, -0.07, -0.0, 0.0, 3.74, -3.74, 0.06, 0.07, 0.06, -0.07, -0.06, -0.07, -0.0, 0.0, 3.74, -3.75, 0.06, 0.04, 0.09, -0.06, -0.08, -0.04, -0.0, 0.0, 3.65, -3.7, 0.06, 0.1, -0.06, -0.11, -0.06, 0.05, 0.0, -0.0, 3.56, -3.47, 0.08, -0.16, 0.1, 0.0, 0.0, -0.0, 0.0, 0.0, 0.0, -0.0, -0.0, 0.0, 0.0, 0.0, 0.0, -0.0, -0.0, 0.0, 0.0, -0.0, -0.0, 0.0, 0.0, -0.0, -0.0, 0.0, 0.0, 0.0, 0.0, -0.0, -0.0, 0.0, 0.0, -0.0, -0.0, 0.0, 0.0, 0.0, 0.0, 0.0, 0.0, 0.0, 0.0, -0.0, -0.0, 0.0, 0.0, -0.0, -0.0, -0.0, 0.0, -0.0, 0.0, -0.0, -0.0, -0.0, -0.0, -0.0, -0.0, 0.0, -0.0, -0.0, -0.0, -0.0, -0.0, 0.0, 0.0, -0.0, -0.0, 0.0, -0.0, -0.0, -0.0, -0.0, 0.0], "structure": {"cell_A": [[5.586, 0.0, 0.0], [0.056, 7.88, 0.0], [0.0, 0.0, 56.0]], "symbols": "O O O Bi Bi Fe Fe O O O O O O Bi Bi Fe Fe O O O O O O Bi Bi Fe Fe O O O O O O Bi Bi Fe Fe O O O O O O Bi Bi Fe Fe O O O O O O Bi Bi Fe Fe O O O O O O Bi Bi Fe Fe O O O O O La La O O Ta Ta O O O O O O O O Ta Ta O O La La O O O O La La O O Ta Ta O O O O O O O O Ta Ta O O La La O O O O La La O O Ta Ta O O O O O O O O Ta Ta O O La La O O", "substrate_atoms": 70, "positions_from_the_learned_potential_A": [[3.67, 6.38, 7.61], [1.52, 2.33, 7.45], [0.54, 4.79, 7.93], [2.46, 4.11, 8.3], [2.62, 0.01, 8.74], [0.3, 2.05, 8.74], [5.26, 6.23, 8.51], [0.27, 0.14, 8.73], [2.01, 6.15, 9.88], [4.52, 2.69, 9.78], [1.66, 2.66, 10.1], [4.8, 6.05, 10.34], [3.37, 0.37, 10.98], [0.06, 7.84, 11.4], [0.07, 3.96, 11.36], [3.12, 6.07, 11.38], [3.11, 2.25, 11.33], [3.37, 4.19, 11.75], [4.91, 2.11, 12.48], [1.76, 6.56, 12.68], [4.55, 6.59, 12.86], [2.11, 2.11, 13.01], [0.61, 4.24, 13.75], [2.86, 3.97, 14.13], [2.83, 0.03, 14.13], [0.33, 2.19, 14.13], [0.36, 6.13, 14.13], [0.58, 0.3, 14.51], [2.14, 6.05, 15.26], [4.52, 2.65, 15.4], [1.73, 2.65, 15.64], [4.93, 6.05, 15.79], [3.37, 0.3, 16.53], [0.04, 0.03, 16.91], [0.07, 3.97, 16.91], [3.15, 6.13, 16.91], [3.13, 2.19, 16.91], [3.4, 4.24, 17.29], [4.9, 2.11, 18.03], [1.76, 6.59, 18.18], [4.55, 6.59, 18.42], [2.11, 2.11, 18.56], [0.61, 4.24, 19.31], [2.86, 3.97, 19.69], [2.83, 0.03, 19.69], [0.33, 2.19, 19.69], [0.36, 6.13, 19.69], [0.58, 0.3, 20.07], [2.14, 6.05, 20.81], [4.55, 2.64, 20.92], [1.72, 2.63, 21.18], [4.9, 6.03, 21.3], [3.31, 0.31, 22.08], [5.54, 0.05, 22.38], [5.54, 3.98, 22.3], [3.08, 6.13, 22.54], [3.0, 2.22, 22.57], [3.4, 4.23, 22.79], [4.8, 2.07, 23.47], [1.64, 6.5, 23.69], [4.45, 6.65, 24.0], [1.96, 2.12, 24.16], [0.34, 4.15, 25.26], [2.56, 3.58, 25.9], [2.67, 0.13, 25.85], [0.06, 2.29, 25.06], [0.33, 5.94, 24.84], [1.32, 1.82, 26.47], [0.88, 6.78, 26.37], [4.17, 2.02, 26.25], [1.28, 2.94, 48.53], [4.19, 6.9, 48.55], [2.78, 4.7, 47.85], [2.65, 0.76, 47.88], [4.03, 2.67, 48.22], [1.44, 6.61, 48.23], [5.58, 2.8, 47.14], [5.47, 6.74, 47.15], [0.31, 0.86, 47.06], [5.14, 4.8, 47.06], [3.73, 7.27, 46.09], [1.74, 3.33, 46.08], [4.53, 2.59, 45.4], [0.94, 6.54, 45.41], [2.26, 1.11, 44.5], [3.19, 5.04, 44.51], [2.64, 7.06, 44.48], [2.84, 3.11, 44.48], [4.1, 7.22, 43.23], [1.38, 3.28, 43.22], [5.43, 5.14, 43.18], [0.02, 1.2, 43.18], [1.44, 6.94, 42.88], [4.03, 3.0, 42.88], [1.22, 1.32, 41.15], [4.22, 5.26, 41.16], [2.82, 3.12, 40.86], [2.65, 7.06, 40.85], [4.15, 1.04, 40.81], [1.28, 4.98, 40.82], [0.01, 1.18, 39.56], [5.43, 5.12, 39.55], [0.42, 7.15, 39.55], [5.06, 3.22, 39.55], [3.69, 5.73, 38.7], [1.76, 1.78, 38.69], [4.55, 1.0, 37.91], [0.89, 4.95, 37.91], [2.28, 7.46, 37.06], [3.19, 3.52, 37.06], [2.64, 5.57, 37.05], [2.81, 1.63, 37.05], [4.08, 5.7, 35.8], [1.37, 1.76, 35.79], [5.42, 3.62, 35.75], [0.06, 7.56, 35.75], [1.43, 5.42, 35.45], [4.02, 1.47, 35.45], [1.27, 7.68, 33.72], [4.21, 3.73, 33.72], [2.81, 1.6, 33.43], [2.63, 5.54, 33.42], [4.2, 7.39, 33.38], [1.27, 3.46, 33.39], [0.06, 7.54, 32.12], [5.43, 3.6, 32.11], [0.38, 5.63, 32.12], [5.06, 1.69, 32.12], [3.69, 4.16, 31.26], [1.8, 0.25, 31.36], [4.59, 7.41, 30.46], [0.88, 3.44, 30.46], [2.26, 5.93, 29.72], [3.14, 1.99, 29.55], [2.65, 4.06, 29.59], [2.73, 0.1, 29.64], [4.12, 4.23, 28.4], [1.09, 0.26, 28.75], [5.39, 2.15, 28.41], [0.07, 6.07, 28.45], [1.48, 3.97, 27.99], [3.72, 7.62, 27.9]], "relaxed_positions_A": [[3.67, 6.38, 7.61], [1.52, 2.33, 7.45], [0.54, 4.79, 7.93], [2.46, 4.11, 8.3], [2.62, 0.01, 8.74], [0.3, 2.05, 8.74], [5.26, 6.23, 8.51], [0.27, 0.14, 8.73], [2.01, 6.15, 9.88], [4.52, 2.69, 9.78], [1.66, 2.66, 10.1], [4.8, 6.05, 10.34], [3.37, 0.37, 10.98], [0.06, 7.84, 11.4], [0.07, 3.96, 11.36], [3.12, 6.07, 11.38], [3.11, 2.25, 11.33], [3.37, 4.19, 11.75], [4.91, 2.11, 12.48], [1.76, 6.56, 12.68], [4.55, 6.59, 12.86], [2.11, 2.11, 13.01], [0.61, 4.24, 13.75], [2.86, 3.97, 14.13], [2.83, 0.03, 14.13], [0.33, 2.19, 14.13], [0.36, 6.13, 14.13], [0.58, 0.3, 14.51], [2.14, 6.05, 15.26], [4.52, 2.65, 15.4], [1.73, 2.65, 15.64], [4.93, 6.05, 15.79], [3.37, 0.3, 16.53], [0.04, 0.03, 16.91], [0.07, 3.97, 16.91], [3.15, 6.13, 16.91], [3.13, 2.19, 16.91], [3.4, 4.24, 17.29], [4.9, 2.11, 18.03], [1.76, 6.59, 18.18], [4.55, 6.59, 18.42], [2.11, 2.11, 18.56], [0.61, 4.24, 19.31], [2.86, 3.97, 19.69], [2.83, 0.03, 19.69], [0.33, 2.19, 19.69], [0.36, 6.13, 19.69], [0.58, 0.3, 20.07], [2.14, 6.05, 20.81], [4.52, 2.69, 20.93], [1.71, 2.67, 21.2], [4.9, 6.01, 21.34], [3.32, 0.32, 22.04], [5.51, 0.05, 22.4], [5.54, 4.01, 22.33], [3.06, 6.14, 22.57], [3.0, 2.25, 22.59], [3.41, 4.25, 22.85], [4.8, 2.04, 23.49], [1.61, 6.44, 23.7], [4.45, 6.72, 24.04], [1.95, 2.16, 24.18], [0.27, 4.14, 25.26], [2.6, 3.56, 25.98], [2.74, 0.13, 25.97], [0.11, 2.29, 25.07], [0.32, 5.96, 24.91], [1.41, 1.79, 26.56], [0.97, 6.74, 26.45], [4.17, 2.02, 26.3], [1.29, 2.96, 48.58], [4.21, 6.91, 48.59], [2.79, 4.72, 47.9], [2.67, 0.78, 47.93], [4.04, 2.69, 48.26], [1.45, 6.62, 48.27], [5.59, 2.81, 47.19], [5.48, 6.76, 47.19], [0.32, 0.87, 47.11], [5.15, 4.82, 47.1], [3.74, 7.29, 46.14], [1.75, 3.34, 46.12], [4.54, 2.6, 45.45], [0.95, 6.55, 45.46], [2.27, 1.12, 44.55], [3.2, 5.06, 44.56], [2.65, 7.07, 44.53], [2.85, 3.13, 44.53], [4.11, 7.24, 43.27], [1.4, 3.3, 43.26], [5.44, 5.16, 43.22], [0.03, 1.22, 43.23], [1.45, 6.95, 42.93], [4.04, 3.01, 42.92], [1.24, 1.33, 41.2], [4.24, 5.27, 41.2], [2.84, 3.14, 40.9], [2.66, 7.07, 40.9], [4.17, 1.05, 40.86], [1.3, 4.99, 40.86], [0.03, 1.19, 39.6], [5.44, 5.13, 39.6], [0.43, 7.17, 39.6], [5.07, 3.23, 39.6], [3.7, 5.74, 38.74], [1.77, 1.79, 38.74], [4.56, 1.02, 37.95], [0.91, 4.96, 37.96], [2.3, 7.47, 37.1], [3.2, 3.53, 37.11], [2.65, 5.58, 37.1], [2.83, 1.64, 37.1], [4.1, 5.71, 35.84], [1.39, 1.77, 35.83], [5.43, 3.63, 35.79], [0.08, 7.57, 35.8], [1.44, 5.43, 35.5], [4.03, 1.49, 35.49], [1.28, 7.69, 33.77], [4.22, 3.75, 33.77], [2.83, 1.61, 33.47], [2.65, 5.55, 33.47], [4.21, 7.41, 33.43], [1.29, 3.47, 33.43], [0.07, 7.58, 32.18], [5.44, 3.64, 32.16], [0.39, 5.64, 32.16], [5.09, 1.7, 32.16], [3.69, 4.16, 31.3], [1.84, 0.24, 31.41], [4.62, 7.41, 30.5], [0.87, 3.46, 30.49], [2.29, 5.93, 29.75], [3.15, 1.99, 29.6], [2.66, 4.03, 29.63], [2.75, 0.08, 29.7], [4.11, 4.22, 28.41], [1.12, 0.26, 28.8], [5.41, 2.13, 28.43], [0.1, 6.05, 28.51], [1.48, 3.97, 28.02], [3.77, 7.62, 27.95]], "largest_force_eV_per_A": 0.072}, "notes_on_the_results": {"warnings": ["BiFeO₃'s bare levels, and so the dipole, are those of its partly filled plane, and may be far from a real surface's. So may the line-up, where the crystals hardly bond.", "The joined cell has rearranged, moving an atom of O in BiFeO₃ by 1.9 Å, and another search could end elsewhere.", "Alone, the slab of BiFeO₃ has rearranged, moving an atom of O by 2.6 Å. Its bare levels are that slab's, and the work is measured against it."]}, "run_times": ["structure search with the learned potential PET-MAD and D3 (142 atoms): 599 s on 16 vCPUs (Intel Xeon).", "r²SCAN+rVV10 potentials and edges of a bulk crystal in our DFT code, 2 runs (10 to 24 atoms): 8 to 40 s each on 16 vCPUs (AMD EPYC).", "HSE06 band edges of a bulk crystal in our DFT code (10 atoms): 28 s on 16 vCPUs (AMD EPYC).", "HSE06 band edges of a bulk crystal in our DFT code (24 atoms): 14 s on 60 vCPUs (AMD EPYC).", "r²SCAN+rVV10 relaxation of a slab in our DFT code, 7 runs (70 to 142 atoms): 146 to 2,322 s each on 16 vCPUs (AMD EPYC, Intel Xeon).", "r²SCAN+rVV10 single point of a slab in our DFT code, 3 runs (142 atoms): 275 to 374 s each on 60 vCPUs (Intel Xeon).", "r²SCAN+rVV10 single point of a slab in our DFT code, 4 runs (70 to 72 atoms): 33 to 72 s each on 16 vCPUs (AMD EPYC)."]}